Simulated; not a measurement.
{"reaction": "Rh(hfac)(CO)2 + Al(CH3)2Cl → RhCl(CO)2 + Al(hfac)(CH3)2", "what": "Exchange of ligands in the gas: hfac on Rh changes places with Cl on the Al of Al(CH3)2Cl.", "abbreviations": {"hfac": "hexafluoroacetylacetonate, C5HO2F6"}, "about": "One reaction of two uncharged molecules in the gas. The first is a precursor for atomic layer or chemical vapour deposition, a fragment of one or the product of its earlier exchanges, and the other a co-reactant, etchant, by-product or radical that it may meet. Such reactions run where doses overlap, and are only analogues of those on a surface. The reaction was listed by rule, so the same pair may react faster in another way, and its molecules may never have been made. Each is taken as a monomer, though some, such as BH3 and many of Al's, dimerise. Formulas show which atoms are joined, and no multiple bonds.", "method": {"program": "PySCF 2.15.1, in Gaussian basis sets with density fitting. Elements beyond Kr have scalar-relativistic core potentials, and lighter ones no relativity.", "search": "The learned potential OrbMol-v2 searched each molecule's shapes, conformers and spins. It sought the path from random guesses with the bonds half made, and by drawing the free molecules together, and followed each saddle down on both sides. Isomers of one complex are taken to interconvert freely.", "structures": "The lowest few forms of each molecule and the lowest path's saddles were relaxed in ωB97X-D3(BJ), in def2-TZVP with def2-SVP on C and H. So were that path's intermediates, and the reactants' complex and the deepest one where the potential binds them by over 34 kJ/mol, in one whole spin. That functional also gave the harmonic vibrations (by finite differences), the dipoles, the Mayer bond orders and the Hirshfeld charges, whose free atoms are spherical, spin-restricted Hartree–Fock ones.", "energies": "Single points on those structures in def2-TZVPD, with no counterpoise correction. ωB97M-V is the main method, and each molecule has the spin that is lowest in it. Open shells are unrestricted, and so is a singlet saddle, pair's complex or molecule with a partly filled d shell, where ωB97X-D3(BJ) finds that lower. Those states were tested for stability only in that functional, from which the others start. The d⁰ molecules of Cr, Ru and Os were tested too, unless a doubt says otherwise, but are taken as open shells only where all four functionals prefer that by 8 kJ/mol or more, since exact exchange favours it. Other singlet molecules are restricted and untested. r²SCAN has no exact exchange, and usually puts barriers too low. Spin–orbit coupling is left out, but for the levels of free O, OH and halogen atoms, which are from separate first-order PBE0 runs in our DFT code.", "thermal_terms": "Ideal gases at 1 bar, of rigid rotors with unscaled harmonic vibrations, each in one conformer. The entropy of modes under about 100 cm⁻¹ is damped by Grimme's formula. All the methods share these terms.", "rates": "Transition-state theory from the free reactants over each saddle, with Eckart's tunnelling. That is in series with their meeting, as hard spheres 5 Å across, and with the products' parting, by detailed balance with such a meeting (or for a single product, with its falling apart at kT/h). They're forward rates, in the limit of high pressure, with any complex in a steady state. An error of 10 kJ/mol changes one eightfold at 300 °C. The shared entropies' error can be tenfold too, and isn't in the spread."}, "known_errors": ["Against measurements on small molecules, ωB97M-V missed three of our five marks. Its reaction enthalpies are off by 7 kJ/mol on average (8%) in 27 cases with no transition metal, which passed, and by 20 (24%) in 14 with one, which missed. Its 16 rates of abstraction are off threefold on average, which passed. Its 12 other rates are off twentyfold, and their changes between like cases by 106%, which missed. The worst are its only two of transition metals: Ti(NMe2)4 with NH3 is ten million times too slow, for no known reason, and Fe(CO)4 with H2, which changes spin, 20,000 times too fast. Its 20 activation energies are off by 7 kJ/mol (42%), which missed. In that order CCSD(T), which lacks that Ti case, is off by 6%, 16%, elevenfold, eightfold and 21%. Four more cases have no calculated rate. Nearly all the rates are of silanes and germanes, and none is of Mo, W, Ru, Rh or Ir, nor of an exchange between centres, a silylation, an addition to an oxo or a transfer of O.", "In 47 random cases with a rate, most of them small, a separate search from other random starts gave one over ten times higher in 1 (2%), by 300,000 times, and over ten times lower in 2.", "DFT refines only the potential's lowest saddle for a stage, unless that fails. "], "molecules": {"Rh(hfac)(CO)2": {"spin": "singlet", "reacting_bonds": ["Rh–O 2.05 Å, order 0.37; summed over that group's 2 donor atoms, 0.74"], "charges_e": ["Rh +0.25"], "dipole_D": 1.22, "symmetry_number": 2}, "Al(CH3)2Cl": {"spin": "singlet", "reacting_bonds": ["Al–Cl 2.11 Å, order 1.14"], "charges_e": ["Al +0.58"], "dipole_D": 2.18, "symmetry_number": 2}, "RhCl(CO)2": {"spin": "singlet", "reacting_bonds": ["Rh–Cl 2.24 Å, order 0.84"], "charges_e": ["Rh +0.27"], "dipole_D": 3.4, "symmetry_number": 1}, "Al(hfac)(CH3)2": {"spin": "singlet", "reacting_bonds": ["Al–O 1.88 Å, order 0.62; summed over that group's 2 donor atoms, 1.23"], "charges_e": ["Al +0.52"], "dipole_D": 1.15, "symmetry_number": 2}}, "reaction_enthalpy_at_298_K_kJ_mol": {"ωB97M-V": 0.3, "PW6B95-D3(BJ)": -4.9, "PBE0-D3(BJ)": -4.0, "r²SCAN-D4": -1.7, "range": "5.2 kJ/mol, of values near zero", "signs": "too near zero to tell"}, "of_which_zero_point_kJ_mol": 0.0, "reaction_entropy_at_298_K_J_mol_K": 4.7, "ωB97M-V_reaction_free_energy_at_1_bar_kJ_mol": {"100 °C": -1.7, "200 °C": -2.5, "300 °C": -3.3, "400 °C": -4.2}, "paths": [{"whole_spin": "singlet", "tries": 192, "path": "The lowest found. A lower one may exist.", "stages": [{"saddle_between": "the reactants' complex and the products' complex, by descents on the potential, whose saddle is like this one", "imaginary_mode_cm-1": "55i", "enthalpy_over_the_free_reactants_at_298_K_kJ_mol": {"ωB97M-V": -52.2, "PW6B95-D3(BJ)": -46.0, "PBE0-D3(BJ)": -43.0, "r²SCAN-D4": -48.1, "range": "9.2 kJ/mol, 19% of their mean size", "signs": "agree"}, "of_which_zero_point_kJ_mol": 3.0, "entropy_at_298_K_J_mol_K": -196.7, "parting": ["Rh–O 2.09 Å, order 0.29; summed over that group's 2 donor atoms, 0.43", "Al–Cl 2.21 Å, order 0.82"], "forming": ["Rh–Cl 2.69 Å, order 0.36", "Al–O 1.94 Å, order 0.42"], "charge_on_the_first_reactants_atoms_e": 0.23, "structure_Å": "Rh 0.00 0.00 0.00; C 0.20 -0.52 -1.77; O 0.32 -0.85 -2.85; C 1.06 1.47 -0.36; O 1.70 2.39 -0.56; O -0.39 -2.08 0.79; C 0.01 -2.42 1.97; C 0.22 -1.59 3.04; H 0.50 -2.03 3.99; C 0.02 -0.17 3.00; O -0.11 0.56 2.01; C -0.01 0.55 4.37; F -1.10 0.15 5.06; F -0.05 1.87 4.24; F 1.08 0.22 5.09; C 0.33 -3.92 2.15; F -0.30 -4.66 1.23; F -0.02 -4.36 3.37; F 1.65 -4.11 2.00; Al -2.16 -2.49 0.09; C -1.87 -3.28 -1.67; H -2.09 -2.58 -2.49; H -2.52 -4.16 -1.81; H -0.83 -3.63 -1.80; C -3.15 -3.30 1.57; H -2.91 -2.84 2.54; H -2.99 -4.39 1.66; H -4.23 -3.15 1.41; Cl -2.66 -0.34 -0.05"}], "lowest_complexes_found": [{"what": "the products' complex", "enthalpy_over_the_free_reactants_at_298_K_kJ_mol": {"ωB97M-V": -133.3, "PW6B95-D3(BJ)": -138.0, "PBE0-D3(BJ)": -130.9, "r²SCAN-D4": -131.6, "range": "7.1 kJ/mol, 5% of their mean size", "signs": "agree"}, "entropy_at_298_K_J_mol_K": -193.7, "parting": ["Rh–O 3.23 Å, order 0.00", "Al–Cl 2.39 Å, order 0.50"], "forming": ["Rh–Cl 2.36 Å, order 0.63", "Al–O 1.88 Å, order 0.66; summed over that group's 2 donor atoms, 1.29"], "other_bonds_between_the_two": ["Rh–Al 2.50 Å, order 0.35", "Rh–C 2.12 Å, order 0.74"], "charge_on_the_first_reactants_atoms_e": 0.08}]}], "rates": {"°C": [100, 200, 300, 400], "log10_rate_constant_cm3_per_molecule_and_s": {"ωB97M-V": [-10.0, -10.9, -11.7, -12.3], "PW6B95-D3(BJ)": [-10.4, -11.5, -12.3, -12.8], "PBE0-D3(BJ)": [-10.8, -11.9, -12.6, -13.0], "r²SCAN-D4": [-10.2, -11.3, -12.1, -12.6], "range": [0.8, 1.0, 0.9, 0.7]}, "ωB97M-V_log10_chance_per_collision": [-0.4, -1.3, -2.2, -2.8], "ωB97M-V_limited_at_300_°C_by": "a saddle", "ωB97M-V_tunnelling_factor_at_the_highest_saddle": [1.0, 1.0, 1.0, 1.0]}, "doubts": ["Some of these results are doubtful; see the notes after them."], "notes_on_the_results": {"doubts": ["Its highest saddle lies below the free reactants in electronic energy, where transition-state theory overstates the rate. No barrier was sought on the way into the complex before it."]}, "run_times": ["search over shapes, conformers and spins, with the learned potential OrbMol-v2, 4 runs (6 to 23 atoms): 26 to 76 s each on 4 vCPUs (AMD EPYC, Intel Xeon).", "ωB97X-D3(BJ) relaxations and vibrations, and single points in four functionals, in PySCF (19 atoms): 2,607 s on 32 vCPUs (Intel Xeon).", "ωB97X-D3(BJ) relaxations and vibrations, and single points in four functionals, in PySCF (10 atoms): 141 s on 4 vCPUs (AMD EPYC).", "ωB97X-D3(BJ) relaxations and vibrations, and single points in four functionals, in PySCF, 2 runs (6 to 23 atoms): 1,873 to 3,074 s each on 16 vCPUs (AMD EPYC).", "search for a reaction's path, with the learned potential OrbMol-v2, 3 runs (29 atoms): 721 to 1,324 s each on 16 vCPUs (AMD EPYC, Intel Xeon).", "ωB97X-D3(BJ) saddle search and vibrations, and single points in four functionals, in PySCF (29 atoms): 7,431 s on 32 vCPUs (AMD EPYC).", "ωB97X-D3(BJ) relaxation of a complex, its vibrations, and single points in four functionals, in PySCF (29 atoms): 9,226 s on 32 vCPUs (AMD EPYC).", "ωB97X-D3(BJ) relaxation of a complex, in PySCF (29 atoms): 9,753 s on 32 vCPUs (AMD EPYC)."]}